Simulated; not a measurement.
{"material": "P2₁3 PtAl(110) on P6₃mc CdSe(11-20)", "family": "metals on semiconductors and insulators", "design": {"substrate": "CdSe", "film": "PtAl", "fit": 1}, "method": "One abrupt interface between two stoichiometric slabs in vacuum, at 0 K, with the film strained to the substrate. Indices are on the axes of each space group's standard setting. Each crystal was relaxed beforehand in r²SCAN+rVV10 in VASP. The learned potential PET-MAD ranked its faces and endings, and with D3 chose the arrangement, and but for magnetic metals and some other magnets set the film's thinning and inner displacements and each slab's far face, which DFT holds as they are. r²SCAN+rVV10 in our DFT code (PAW, 480 eV, dipole correction) relaxed up to 6 Å on each side of the interface, and the same atoms of each slab alone, for up to three pairs of endings. The values are those of the pair with the highest work of separation less the cost of its two cuts, which is the potential's less what the bare slabs gain in DFT. Band edges are those of the unstrained bulk crystals in HSE06, plus any spin–orbit shift from r²SCAN in VASP, lined up by the atoms' potentials in each slab's middle, and followed to the interface along any field there.", "check_against_measurements": {"summary": "The barriers were compared with published measurements on 249 pairs, whatever face was measured and with a pair's two barriers related by its measured gap, and were 0.45 eV off for electrons and 0.53 for holes (root mean square), with the largest misses on wide gaps. Their differences between two substrates under one metal beat predicting none, though for electrons only narrowly without the gaps of over 5 eV, but those between two metals on one substrate didn't: they were 0.44 eV off against 0.38, though 70% of those measured at 0.2 eV or more had the right sign. The works were compared with those of 62 pairs, mostly from liquid drops on ceramics or glass and then raised by 28% (the median by which the solid metals' calculated surface energies exceed their liquids' measured surface tensions), and were 0.76 J/m² too high on average, most of all on nitrides, SiC and diamond, and their differences were worse than predicting none (1.04 against 0.54 J/m²). The dipole is unchecked. Where two metals' barriers were calculated to differ by 0.65 eV or more, the measured difference was typically a third of that, so a ranking of metals is the calculation's, and may not hold in real contacts. The 25 electron barriers that were calculated at 0.6 eV or less, with 1.5 eV or more for holes, were 0.5 eV too low on average. About a fifth of the library was added after this comparison: most of its magnets, ordered alloys and semimetals, every crystal of over 24 atoms, and those with Pr, Nd or a noble gas. Eleven electron barriers with those metals, seven of them Cr's, were then 0.77 eV off, or 0.43 without Cr on BN, which was 2.2 eV too low. Three more were stopped unfinished.", "properties": {"electron barrier": {"bar": "missed, with an error in a change of substrate of 0.63 eV, against a bar of 0.40 and 1.31 for predicting no change", "least_change_taken_as_resolved": "0.65 eV"}, "hole barrier": {"bar": "missed, with an error in a change of substrate of 0.80 eV, against a bar of 0.40 and 1.71 for predicting no change", "least_change_taken_as_resolved": "0.8 eV"}}, "failed": {"a barrier's change between two metals on one substrate": "an error of 0.44 eV, against a bar of 0.40 and 0.38 for predicting no change", "work of separation": "an error in a change of 1.04 J/m², against a bar of 0.45 and 0.54 for predicting no change"}}, "known_limit": "Against measurements of liquid metals on crystals with a gap, this method's works of separation did worse than predicting no change. They are those of ideal, clean faces, and can be many times the measured ones, above all on diamond, SiC and nitrides.", "warnings": ["Nothing tests how far the two crystals would react in time, or whether this interface could be grown. Other faces, endings or oxygen contents can give very different values."], "caution": "Some of these results are doubtful; see the notes after them.", "substrate": {"formula": "CdSe", "space_group": "P6_3mc", "lattice_lengths_A": [4.328, 4.328, 7.049], "face": "(11-20)", "cells_in_the_ending": 1, "outer_planes_before_relaxing": "Cd₂Se₂, Cd₂Se₂ at 2.2 Å", "on_the_relaxed_bare_face": "each element's outermost atom lies at a depth of 0.0 Å for Se and 0.7 Å for Cd", "hse06_gap_eV": 1.46, "r2scan_rvv10_gap_without_spin_orbit_coupling_eV": 1.08, "spin_orbit_coupling_included": true, "bare_ionisation_energy_eV": 6.15, "bare_electron_affinity_eV": 4.69}, "film": {"formula": "PtAl", "space_group": "P2_13", "lattice_lengths_A": [4.869, 4.869, 4.869], "face": "(110)", "cells_in_the_ending": 1, "outer_planes_before_relaxing": "Al, PtAl at 0.6 Å, Pt at 1.3 Å, Pt at 1.7 Å", "on_the_relaxed_bare_face": "each element's outermost atom lies at a depth of 0.0 Å for Al and 0.5 Å for Pt", "note": "The lattice lengths are the unstrained crystal's, and the bare levels the strained film's.", "bare_work_function_eV": 4.75}, "fit": "3 cells of PtAl(110) on 2 of CdSe(11-20), with [1-10] along [0001], in 105.7 Å² and 184 atoms; the film is strained by +2.6% and +2.4% in the plane and −1.9% along its normal", "values": {"electron_barrier_eV": 0.43, "hole_barrier_eV": 1.03, "work_of_separation_J_per_m2": 1.18, "shortest_distance_across_A": 2.35, "interface_dipole_eV": -0.37}, "standard_errors": {}, "definitions": {"electron_barrier_eV": "The substrate's conduction edge less the Fermi level.", "hole_barrier_eV": "The Fermi level less the substrate's valence edge.", "work_of_separation_J_per_m2": "The energy to part the interface into two relaxed slabs, with the film still strained.", "shortest_distance_across_A": "The shortest distance between an atom of the substrate and one of the film.", "interface_dipole_eV": "How far joining raises the film's levels against the substrate's, from where a common vacuum level puts them."}, "search": ["the learned potential PET-MAD, with D3's dispersion, relaxed 48 placings of 3 pairs of endings, and has a work of separation of 1.29 J/m² for this one", "CdSe ends, before relaxing and in one cell of its face, in Cd₂Se₂, Cd₂Se₂ at 2.2 Å", "PtAl ends, before relaxing and in one cell of its face, in Al, PtAl at 0.6 Å, Pt at 1.3 Å, Pt at 1.7 Å", "PtAl is chiral, and the search may have laid it in either hand"], "other_endings": ["in the same DFT with PtAl ending in Pt, PtAl at 0.7 Å, Al at 1.3 Å, Al at 1.7 Å, which ranks 0.10 J/m² behind: electron barrier −0.05 eV, hole barrier 1.51 eV, dipole +0.25 eV and work of separation 1.15 J/m², with a bare work function of 4.89 eV for PtAl and Pt–Se nearest across (its joined cell's furthest atom, of Cd, moved 1.25 Å; less sure, for charge in r²SCAN's own bands, a negative barrier and a rearranged joined cell)", "in the same DFT with PtAl ending in PtAl, Pt at 0.7 Å, Pt at 1.1 Å, PtAl at 1.7 Å, which ranks 0.10 J/m² behind: electron barrier −0.03 eV, hole barrier 1.49 eV, dipole +0.25 eV and work of separation 1.24 J/m², with a bare work function of 4.91 eV for PtAl and Al–Se nearest across (its joined cell's furthest atom, of Cd, moved 1.50 Å; less sure, for charge in r²SCAN's own bands, a negative barrier and a rearranged joined cell)"], "bonding": "shortest distance across 2.35 Å (Al–Se, the film's atom first); contacts within 1.17 times their covalent radii and 0.7 Å of both atoms' shortest: Al–Se 3.8 per nm² at 2.35–2.49 Å, Pt–Se 1.9 per nm² at 2.60–2.72 Å, Pt–Cd 10.4 per nm² at 2.67–3.10 Å, Al–Cd 3.8 per nm² at 2.88–3.07 Å", "structure": {"cell_A": [[7.049, 0.0, 0.0], [0.0, 14.994, 0.0], [0.0, 0.0, 50.4]], "symbols": "Cd Cd Se Se Cd Cd Se Se Cd Cd Se Se Cd Cd Se Se Cd Cd Se Se Cd Cd Se Se Cd Cd Se Se Cd Cd Se Se Cd Cd Se Se Cd Cd Se Se Cd Cd Se Se Cd Cd Se Se Cd Cd Se Se Cd Cd Se Se Cd Cd Se Se Cd Cd Se Se Cd Cd Se Se Cd Cd Se Se Cd Cd Se Se Cd Cd Se Se Cd Cd Se Se Cd Cd Se Se Al Pt Al Pt Pt Pt Al Al Al Pt Al Pt Pt Pt Al Al Al Pt Al Pt Pt Pt Al Al Al Pt Al Pt Pt Pt Al Al Al Pt Al Pt Pt Pt Al Al Al Pt Al Pt Pt Pt Al Al Al Pt Al Pt Pt Pt Al Al Al Pt Al Pt Pt Pt Al Al Al Pt Al Pt Pt Pt Al Al Al Pt Al Pt Pt Pt Al Al Al Pt Al Pt Pt Pt Al Al Al Pt Al Pt Pt Pt Al Al", "substrate_atoms": 88, "positions_from_the_learned_potential_A": [[6.67, 4.56, 8.07], [3.14, 2.93, 8.07], [4.26, 5.13, 7.38], [0.74, 2.36, 7.38], [7.03, 1.24, 9.62], [3.5, 6.25, 9.62], [4.35, 1.27, 9.71], [0.82, 6.22, 9.71], [7.02, 4.98, 11.89], [3.49, 2.51, 11.89], [4.36, 5.01, 11.83], [0.84, 2.48, 11.83], [7.05, 1.25, 14.01], [3.52, 6.25, 14.01], [4.39, 1.25, 14.01], [0.87, 6.25, 14.01], [7.05, 5.0, 16.18], [3.52, 2.5, 16.18], [4.39, 5.0, 16.18], [0.87, 2.5, 16.18], [7.05, 1.25, 18.34], [3.52, 6.25, 18.34], [4.39, 1.25, 18.34], [0.87, 6.25, 18.34], [7.05, 5.0, 20.51], [3.52, 2.5, 20.51], [4.39, 5.0, 20.51], [0.87, 2.5, 20.51], [7.05, 1.25, 22.67], [3.52, 6.25, 22.67], [4.39, 1.25, 22.67], [0.87, 6.25, 22.67], [6.84, 4.98, 24.74], [3.57, 2.88, 24.61], [4.28, 5.31, 25.04], [0.93, 2.59, 24.72], [0.16, 1.27, 26.84], [3.23, 6.31, 28.18], [4.61, 1.27, 26.5], [0.84, 6.08, 27.01], [6.85, 6.47, 29.43], [4.41, 0.87, 29.02], [5.01, 4.41, 29.03], [1.72, 2.57, 28.6], [6.67, 12.06, 8.07], [3.14, 10.42, 8.07], [4.26, 12.63, 7.38], [0.74, 9.86, 7.38], [7.03, 8.74, 9.62], [3.5, 13.75, 9.62], [4.35, 8.77, 9.71], [0.82, 13.71, 9.71], [7.02, 12.48, 11.89], [3.49, 10.01, 11.89], [4.36, 12.51, 11.83], [0.84, 9.98, 11.83], [7.05, 8.75, 14.01], [3.52, 13.74, 14.01], [4.39, 8.75, 14.01], [0.87, 13.74, 14.01], [7.05, 12.5, 16.18], [3.52, 10.0, 16.18], [4.39, 12.5, 16.18], [0.87, 10.0, 16.18], [7.05, 8.75, 18.34], [3.52, 13.74, 18.34], [4.39, 8.75, 18.34], [0.87, 13.74, 18.34], [7.05, 12.5, 20.51], [3.52, 10.0, 20.51], [4.39, 12.5, 20.51], [0.87, 10.0, 20.51], [7.05, 8.75, 22.67], [3.52, 13.74, 22.67], [4.39, 8.75, 22.67], [0.87, 13.74, 22.67], [0.03, 12.67, 24.99], [3.53, 9.78, 24.91], [4.47, 12.3, 24.69], [0.91, 10.14, 24.71], [0.01, 8.47, 26.48], [3.36, 13.96, 26.33], [4.49, 8.53, 27.06], [0.96, 13.8, 27.34], [6.78, 11.65, 29.51], [4.03, 10.3, 28.94], [4.6, 12.88, 28.49], [1.34, 10.04, 28.28], [6.72, 6.59, 43.02], [6.11, 4.1, 42.52], [3.94, 5.49, 42.46], [3.39, 7.98, 41.92], [1.55, 5.59, 41.7], [5.72, 6.53, 40.77], [0.97, 8.12, 41.08], [5.06, 4.0, 40.24], [3.24, 6.53, 39.87], [2.62, 4.06, 39.24], [0.46, 5.56, 39.25], [6.84, 8.07, 38.62], [5.06, 5.57, 38.16], [2.19, 6.52, 37.54], [4.39, 8.07, 37.57], [1.52, 4.02, 36.94], [6.81, 6.52, 36.49], [6.15, 4.03, 35.88], [3.97, 5.56, 35.86], [3.27, 8.07, 35.24], [1.53, 5.56, 34.82], [5.72, 6.51, 34.15], [0.84, 8.05, 34.2], [5.09, 4.01, 33.57], [3.28, 6.49, 33.18], [2.67, 3.98, 32.54], [0.41, 5.56, 32.47], [6.71, 8.04, 31.81], [5.04, 5.54, 31.47], [2.24, 6.53, 30.81], [4.34, 8.04, 30.98], [1.53, 4.12, 30.35], [6.72, 11.59, 43.02], [6.11, 9.1, 42.52], [3.94, 10.49, 42.46], [3.39, 12.97, 41.92], [1.55, 10.59, 41.7], [5.72, 11.53, 40.77], [0.97, 13.12, 41.08], [5.06, 9.0, 40.24], [3.24, 11.53, 39.87], [2.62, 9.05, 39.24], [0.46, 10.56, 39.25], [6.84, 13.07, 38.62], [5.06, 10.56, 38.16], [2.19, 11.52, 37.54], [4.39, 13.07, 37.57], [1.52, 9.01, 36.94], [6.81, 11.52, 36.49], [6.15, 9.03, 35.88], [3.97, 10.55, 35.86], [3.28, 13.08, 35.23], [1.53, 10.57, 34.83], [5.73, 11.53, 34.18], [0.87, 13.08, 34.2], [5.05, 9.02, 33.59], [3.3, 11.53, 33.19], [2.57, 9.03, 32.57], [0.36, 10.55, 32.46], [6.8, 13.08, 31.83], [5.0, 10.51, 31.49], [2.23, 11.6, 30.97], [4.42, 13.11, 30.91], [1.47, 8.86, 30.34], [6.72, 1.59, 43.02], [6.11, 14.1, 42.52], [3.94, 0.5, 42.46], [3.39, 2.98, 41.92], [1.55, 0.59, 41.7], [5.72, 1.53, 40.77], [0.97, 3.12, 41.08], [5.06, 14.0, 40.24], [3.24, 1.53, 39.87], [2.62, 14.05, 39.24], [0.46, 0.56, 39.25], [6.84, 3.08, 38.62], [5.06, 0.57, 38.16], [2.19, 1.52, 37.54], [4.39, 3.08, 37.57], [1.52, 14.01, 36.94], [6.81, 1.52, 36.49], [6.15, 14.03, 35.88], [3.97, 0.56, 35.86], [3.28, 3.07, 35.25], [1.54, 0.57, 34.83], [5.73, 1.55, 34.22], [0.87, 3.05, 34.22], [5.1, 14.03, 33.58], [3.29, 1.52, 33.16], [2.65, 14.09, 32.53], [0.42, 0.59, 32.43], [6.85, 3.08, 31.9], [5.1, 0.61, 31.56], [2.22, 1.36, 30.77], [4.44, 3.01, 30.98], [1.45, 14.02, 30.25]], "relaxed_positions_A": [[6.67, 4.56, 8.07], [3.14, 2.93, 8.07], [4.26, 5.13, 7.38], [0.74, 2.36, 7.38], [7.03, 1.24, 9.62], [3.5, 6.25, 9.62], [4.35, 1.27, 9.71], [0.82, 6.22, 9.71], [7.02, 4.98, 11.89], [3.49, 2.51, 11.89], [4.36, 5.01, 11.83], [0.84, 2.48, 11.83], [7.05, 1.25, 14.01], [3.52, 6.25, 14.01], [4.39, 1.25, 14.01], [0.87, 6.25, 14.01], [7.05, 5.0, 16.18], [3.52, 2.5, 16.18], [4.39, 5.0, 16.18], [0.87, 2.5, 16.18], [7.05, 1.25, 18.34], [3.52, 6.25, 18.34], [4.39, 1.25, 18.34], [0.87, 6.25, 18.34], [7.05, 5.0, 20.51], [3.52, 2.5, 20.51], [4.39, 5.0, 20.51], [0.87, 2.5, 20.51], [7.05, 1.25, 22.67], [3.52, 6.25, 22.67], [4.39, 1.25, 22.67], [0.87, 6.25, 22.67], [6.85, 4.99, 24.77], [3.57, 2.87, 24.63], [4.29, 5.3, 25.02], [0.94, 2.58, 24.71], [0.16, 1.31, 26.87], [3.25, 6.36, 28.27], [4.61, 1.23, 26.51], [0.89, 6.11, 26.98], [6.87, 6.47, 29.43], [4.33, 0.92, 29.03], [5.05, 4.41, 29.03], [1.75, 2.65, 28.56], [6.67, 12.06, 8.07], [3.14, 10.42, 8.07], [4.26, 12.63, 7.38], [0.74, 9.86, 7.38], [7.03, 8.74, 9.62], [3.5, 13.75, 9.62], [4.35, 8.77, 9.71], [0.82, 13.71, 9.71], [7.02, 12.48, 11.89], [3.49, 10.01, 11.89], [4.36, 12.51, 11.83], [0.84, 9.98, 11.83], [7.05, 8.75, 14.01], [3.52, 13.74, 14.01], [4.39, 8.75, 14.01], [0.87, 13.74, 14.01], [7.05, 12.5, 16.18], [3.52, 10.0, 16.18], [4.39, 12.5, 16.18], [0.87, 10.0, 16.18], [7.05, 8.75, 18.34], [3.52, 13.74, 18.34], [4.39, 8.75, 18.34], [0.87, 13.74, 18.34], [7.05, 12.5, 20.51], [3.52, 10.0, 20.51], [4.39, 12.5, 20.51], [0.87, 10.0, 20.51], [7.05, 8.75, 22.67], [3.52, 13.74, 22.67], [4.39, 8.75, 22.67], [0.87, 13.74, 22.67], [0.03, 12.68, 25.0], [3.52, 9.81, 24.9], [4.46, 12.32, 24.68], [0.91, 10.17, 24.68], [0.01, 8.48, 26.45], [3.34, 13.92, 26.37], [4.48, 8.51, 26.98], [0.93, 13.82, 27.38], [6.79, 11.62, 29.52], [4.07, 10.21, 28.95], [4.57, 12.8, 28.49], [1.35, 10.02, 28.26], [6.73, 6.59, 43.04], [6.11, 4.1, 42.54], [3.94, 5.49, 42.48], [3.39, 7.97, 41.93], [1.56, 5.59, 41.71], [5.72, 6.53, 40.79], [0.97, 8.12, 41.1], [5.06, 4.0, 40.26], [3.24, 6.53, 39.88], [2.62, 4.05, 39.25], [0.46, 5.56, 39.27], [6.84, 8.07, 38.63], [5.06, 5.56, 38.18], [2.2, 6.52, 37.56], [4.39, 8.07, 37.59], [1.52, 4.01, 36.95], [6.81, 6.52, 36.51], [6.15, 4.03, 35.9], [3.97, 5.55, 35.88], [3.27, 8.05, 35.27], [1.54, 5.55, 34.84], [5.72, 6.53, 34.18], [0.86, 8.05, 34.22], [5.08, 4.0, 33.59], [3.3, 6.48, 33.18], [2.67, 3.99, 32.56], [0.41, 5.58, 32.49], [6.72, 8.06, 31.84], [5.08, 5.51, 31.52], [2.23, 6.56, 30.88], [4.35, 8.02, 30.96], [1.53, 4.13, 30.37], [6.73, 11.58, 43.04], [6.11, 9.1, 42.54], [3.94, 10.49, 42.48], [3.39, 12.97, 41.93], [1.56, 10.58, 41.71], [5.72, 11.53, 40.79], [0.97, 13.11, 41.1], [5.06, 9.0, 40.26], [3.24, 11.52, 39.88], [2.62, 9.05, 39.25], [0.46, 10.55, 39.27], [6.84, 13.07, 38.63], [5.06, 10.56, 38.18], [2.2, 11.51, 37.56], [4.39, 13.07, 37.59], [1.52, 9.01, 36.95], [6.81, 11.52, 36.51], [6.15, 9.03, 35.9], [3.97, 10.55, 35.88], [3.28, 13.09, 35.25], [1.53, 10.57, 34.84], [5.73, 11.53, 34.19], [0.88, 13.07, 34.21], [5.04, 9.02, 33.6], [3.32, 11.53, 33.2], [2.59, 9.03, 32.61], [0.35, 10.55, 32.47], [6.79, 13.08, 31.85], [4.99, 10.5, 31.52], [2.21, 11.59, 31.01], [4.44, 13.12, 30.91], [1.49, 8.92, 30.37], [6.73, 1.59, 43.04], [6.11, 14.1, 42.54], [3.94, 0.49, 42.48], [3.39, 2.98, 41.93], [1.56, 0.59, 41.71], [5.72, 1.53, 40.79], [0.97, 3.12, 41.1], [5.06, 14.0, 40.26], [3.24, 1.53, 39.88], [2.62, 14.05, 39.25], [0.46, 0.56, 39.27], [6.84, 3.07, 38.63], [5.06, 0.57, 38.18], [2.2, 1.52, 37.56], [4.39, 3.07, 37.59], [1.52, 14.01, 36.95], [6.81, 1.52, 36.51], [6.15, 14.02, 35.9], [3.97, 0.56, 35.88], [3.27, 3.06, 35.27], [1.53, 0.56, 34.84], [5.72, 1.55, 34.24], [0.89, 3.05, 34.24], [5.09, 14.03, 33.58], [3.29, 1.5, 33.15], [2.65, 14.07, 32.54], [0.41, 0.58, 32.46], [6.87, 3.08, 31.93], [5.11, 0.6, 31.57], [2.16, 1.42, 30.81], [4.47, 3.01, 31.01], [1.42, 14.08, 30.28]], "largest_force_eV_per_A": 0.022}, "notes_on_the_results": {"warnings": ["The joined cell has rearranged, moving an atom of Cd in CdSe by 1.8 Å, and another search could end elsewhere."]}, "run_times": ["structure search with the learned potential PET-MAD and D3 (184 atoms): 686 s on 16 vCPUs (AMD EPYC).", "r²SCAN+rVV10 potentials and edges of a bulk crystal in our DFT code (4 atoms): 6 s on 16 vCPUs (AMD EPYC).", "HSE06 band edges of a bulk crystal in our DFT code (4 atoms): 26 s on 16 vCPUs (Intel Xeon).", "r²SCAN+rVV10 relaxation of a slab in our DFT code, 7 runs (88 to 184 atoms): 46 to 817 s each on 16 vCPUs (AMD EPYC).", "r²SCAN+rVV10 single point of a slab in our DFT code, 3 runs (184 atoms): 397 to 563 s each on 60 vCPUs (Intel Xeon).", "r²SCAN+rVV10 single point of a slab in our DFT code, 4 runs (88 to 96 atoms): 86 to 284 s each on 16 vCPUs (AMD EPYC, Intel Xeon)."]}